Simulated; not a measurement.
{"subject": "a clean grain boundary", "material": "NiSi2 (fluorite)", "boundary": "Σ13 (510)[001] symmetric tilt boundary", "method": "Plane-wave PAW DFT in our DFT code, at 0 K, without vibrations or spin–orbit coupling. The cell is a periodic bicrystal of 132 atoms, with two equivalent boundaries about 12 Å apart. r²SCAN relaxed its atoms (to 0.01 eV/Å, from a shaken start in place of the program's test for saddles) and its third vector, with the other two held at r²SCAN's bulk lattice. The boundary's energy is the bicrystal's excess over the perfect crystal, on the same k-points in the plane. The work of separation is the energy to part one boundary into two faces in 2 times its repeat, so it has no plastic work and no larger reconstruction. The faces are as the cut leaves them, and may keep part of the boundary. They may also be rough, or rebuild within that repeat as they relax. r²SCAN relaxed the faces on a coarser mesh, and their energy is on one as fine as the bicrystal's. The values in PBEsol and RPBE are single points on r²SCAN's structures, scaled evenly to each method's own bulk volume. The bicrystal's mesh has 48 k-points, a Gaussian smearing of 0.15 eV is extrapolated to none, and the smooth cutoff's middle is 480 eV in r²SCAN, 450 eV in PBEsol and 450 eV in RPBE. The search for lower electronic states was on for these energies.", "search": "Potentials only proposed the structures. 6,402 trials, many with annealing, varied the grains' slide and the boundary's number of atoms, in one coincidence cell alone, at the crystal's own composition. Most ran on the learned potential NEP89, and the learned potential PET-MAD ranked the best. The first two searches, which were independent, ended on the same energy. r²SCAN relaxed 4 candidates, and this is the lowest that ended soundly, or the simplest within 0.003 J/m² plus 0.7% of it. The cut is the weaker in r²SCAN of the two weakest that the potential found in 866 trials, in the boundary's own repeat and a larger one. It tried flat and wavy cuts, and others from annealing which side each atom goes to, on a fitted count of broken bonds.", "lab_check": "Our energies of conducting compounds' boundaries have no lab check, as we found no usable measurement.", "our_tests": "These are of samples from all our crystals. Of 62 boundaries searched again, about three times as long and from other seeds, 4 fell by 3 to 5% in energy and no other by over 1%. In 30, grains 1.7 times as thick changed the energy by 1.3% on average (at most 6.5%), and the excess volume by 0.03 Å (10% of its mean). Relaxing 13 again, with no symmetry and the program's own tolerances and test for saddles, left 12 within 0.5%, while one grain of the other transformed. On six, VASP's r²SCAN was within 3% of our DFT code's in the work of separation, and in the energy within 4%, or 0.003 J/m² for a twin of 0.02.", "doubts": ["Its work of separation is an upper bound, as a larger repeat or a further search may find a weaker cut.", "Some of these results are doubtful; see the notes after them."], "geometry": {"relation": "The upper grain is the lower one turned by 180° about the boundary's normal.", "disorientation_deg": 22.6, "lower_grain's_directions": {"x": "[001]", "y": "[1-50]"}, "r²SCAN_lattice_constants_A": [5.386, 5.386, 5.386], "in_series": ["symmetric tilt about [001], at 22.6° (the tilt angle, which is 0° on (100))"]}, "boundary_energy_J_m2": {"r²SCAN": 1.036, "PBEsol": 0.979, "RPBE": 0.831}, "work_of_separation_J_m2": {"r²SCAN": 2.19, "PBEsol": 2.45, "RPBE": 1.7}, "agreement": "The methods agree on the sign of the boundary's energy, and span 20% of r²SCAN's value. The methods agree on the sign of the work of separation, and span 34% of r²SCAN's value.", "r²SCAN_plain_faces": {"about": "r²SCAN relaxed the perfect crystal's slab, 14 Å thick or more and in its smallest repeat, at the flat cut on this plane that the potential found weakest. Where the grains' planes differ, it's the mean of their two slabs. The work to those faces is the work of that cleaving less the boundary's energy.", "work_of_cleaving_the_perfect_crystal_J_m2": 3.16, "work_of_separation_to_those_faces_J_m2": 2.12}, "r²SCAN_form": {"about": "A bond joins unlike atoms within 2.92 Å, so any between like atoms go uncounted. An atom is disturbed if its nearest shells, of twelve or more atoms, lie, as a root mean square, over a tenth of the shortest bond from their places in either grain. A hole's radius is the distance from its middle to the nearest nucleus. Counts are for one boundary.", "excess_volume_A3_per_A2": 0.3, "repeat_in_coincidence_cells": 1, "repeat's_area_A2": 74.0, "the_boundary's_plane_is": "a mirror", "disturbed_atoms_per_nm2": 48.7, "net_bonds_missing_per_nm2": 6.8, "bonds_cut_in_separation_per_nm2": 23.0, "shortest_distances_A": {"bicrystal": {"Ni–Ni": 2.4, "Ni–Si": 2.22, "Si–Si": 2.29}, "bulk": {"Ni–Ni": 3.81, "Ni–Si": 2.33, "Si–Si": 2.69}}, "roomiest_hole's_radius_A": {"bicrystal": 2.58, "bulk": 2.33}}, "r²SCAN_sites": {"about": "The 12 most disturbed of the boundary's unlike sites, and then the bulk's.", "columns": ["element", "height_over_the_boundary_A", "in_each_repeat", "bonds", "shortest_bond_A", "mean_bond_A", "voronoi_volume_A3", "bader_charge_e"], "rows": [["Si", 0.0, 1, 3, 2.3, 2.31, 13.3, 0.11], ["Si", 0.0, 1, 4, 2.37, 2.44, 15.5, 0.27], ["Si", 0.0, 1, 4, 2.32, 2.33, 13.0, 0.52], ["Si", 0.0, 1, 4, 2.57, 2.59, 18.9, 0.2], ["Ni", 1.2, 2, 7, 2.22, 2.31, 11.2, -0.91], ["Ni", 1.32, 2, 7, 2.32, 2.38, 13.5, -0.61], ["Ni", 0.0, 1, 8, 2.27, 2.33, 11.1, -0.99], ["Ni", 0.0, 1, 9, 2.32, 2.49, 12.8, -0.51], ["Si", 1.14, 2, 3, 2.26, 2.3, 14.9, 0.36], ["Ni", 2.08, 2, 7, 2.25, 2.33, 12.4, -0.89], ["Si", 1.15, 2, 3, 2.27, 2.32, 15.9, 0.34], ["Si", 2.07, 2, 4, 2.28, 2.42, 13.9, 0.37], ["Ni", "bulk", null, 8, 2.33, 2.33, 11.0, -0.98], ["Si", "bulk", null, 4, 2.33, 2.33, 14.0, 0.49]]}, "r²SCAN_other_forms": [{"repeat_in_coincidence_cells": 1, "boundary_energy_J_m2": 1.073, "excess_volume_A3_per_A2": 0.34}, {"repeat_in_coincidence_cells": 1, "boundary_energy_J_m2": 1.088, "excess_volume_A3_per_A2": 0.36}], "r²SCAN_structure": {"about": "The relaxed bicrystal, in Cartesian Å. One boundary lies at z = 11.92, and the other at about 0.", "cell": [[5.386, 0.0, 0.0], [0.0, 13.732, 0.0], [0.0, 0.0, 23.834]], "atoms": ["Si 0.54 5.17 0.00", "Si 4.92 2.40 0.00", "Si 2.30 3.62 0.00", "Si 3.24 0.63 0.00", "Ni 4.03 9.78 0.00", "Ni 1.39 7.33 0.00", "Si 2.70 11.38 1.14", "Si 5.34 11.42 1.15", "Ni 4.10 4.44 1.20", "Ni 1.43 1.89 1.32", "Si 0.03 8.68 1.43", "Si 2.66 8.68 1.44", "Si 2.66 6.12 1.87", "Si 0.01 6.15 2.07", "Ni 3.99 12.98 2.08", "Si 0.06 3.33 2.57", "Si 2.68 3.40 2.58", "Ni 1.32 10.27 2.60", "Si 0.04 0.80 2.90", "Si 2.67 0.83 2.97", "Ni 4.04 7.69 3.07", "Ni 1.36 5.06 3.61", "Si 2.68 11.91 3.64", "Si 5.36 11.92 3.65", "Si 2.70 9.25 4.13", "Si 5.36 9.26 4.14", "Ni 4.06 2.35 4.16", "Ni 1.34 13.50 4.62", "Si 2.71 6.61 4.64", "Si 5.37 6.61 4.66", "Si 2.72 3.97 5.15", "Si 5.38 3.97 5.16", "Ni 4.02 10.84 5.23", "Ni 1.35 8.18 5.67", "Si 2.71 1.29 5.68", "Si 5.38 1.29 5.69", "Si 0.00 12.44 6.23", "Si 2.67 12.44 6.24", "Ni 4.04 5.55 6.25", "Ni 1.36 2.89 6.69", "Si 0.00 9.76 6.76", "Si 2.67 9.76 6.77", "Si 0.02 7.12 7.25", "Si 2.67 7.12 7.28", "Ni 4.05 0.23 7.30", "Ni 1.33 11.38 7.76", "Si 0.03 4.47 7.77", "Si 2.68 4.48 7.79", "Si 0.03 1.81 8.27", "Si 2.71 1.82 8.27", "Ni 4.03 8.67 8.31", "Ni 1.35 6.04 8.84", "Si 2.71 12.90 8.95", "Si 5.34 12.93 9.01", "Ni 4.06 3.46 9.32", "Si 2.71 10.33 9.34", "Si 5.32 10.40 9.35", "Ni 1.40 0.76 9.84", "Si 5.38 7.58 9.85", "Si 2.72 7.61 10.05", "Si 2.72 5.06 10.47", "Si 5.35 5.05 10.49", "Ni 3.95 11.84 10.59", "Ni 1.29 9.29 10.72", "Si 0.04 2.31 10.77", "Si 2.69 2.35 10.77", "Si 4.85 8.56 11.92", "Si 0.47 11.33 11.92", "Si 3.09 10.11 11.92", "Si 2.14 13.10 11.92", "Ni 1.35 3.95 11.92", "Ni 4.00 6.41 11.92", "Si 2.69 2.35 13.06", "Si 0.04 2.31 13.06", "Ni 1.29 9.29 13.12", "Ni 3.95 11.84 13.24", "Si 5.35 5.05 13.34", "Si 2.72 5.06 13.36", "Si 2.72 7.61 13.79", "Si 5.38 7.58 13.98", "Ni 1.40 0.76 13.99", "Si 5.32 10.40 14.49", "Si 2.71 10.33 14.49", "Ni 4.06 3.46 14.51", "Si 5.34 12.93 14.82", "Si 2.71 12.90 14.89", "Ni 1.35 6.04 14.99", "Ni 4.03 8.67 15.52", "Si 2.71 1.82 15.56", "Si 0.03 1.81 15.56", "Si 2.68 4.48 16.05", "Si 0.03 4.47 16.06", "Ni 1.33 11.38 16.08", "Ni 4.05 0.23 16.54", "Si 2.67 7.12 16.56", "Si 0.02 7.12 16.58", "Si 2.67 9.76 17.07", "Si 0.00 9.76 17.07", "Ni 1.36 2.89 17.14", "Ni 4.04 5.55 17.59", "Si 2.67 12.44 17.60", "Si 0.00 12.44 17.60", "Si 5.38 1.29 18.15", "Si 2.71 1.29 18.15", "Ni 1.35 8.18 18.17", "Ni 4.02 10.84 18.61", "Si 5.38 3.97 18.68", "Si 2.72 3.97 18.68", "Si 5.37 6.61 19.17", "Si 2.71 6.61 19.19", "Ni 1.34 13.50 19.21", "Ni 4.06 2.35 19.67", "Si 5.36 9.26 19.69", "Si 2.70 9.25 19.70", "Si 5.36 11.92 20.19", "Si 2.68 11.91 20.19", "Ni 1.36 5.06 20.23", "Ni 4.04 7.69 20.76", "Si 2.67 0.83 20.86", "Si 0.04 0.80 20.93", "Ni 1.32 10.27 21.24", "Si 2.68 3.40 21.26", "Si 0.06 3.33 21.26", "Ni 3.99 12.98 21.76", "Si 0.01 6.15 21.77", "Si 2.66 6.12 21.96", "Si 2.66 8.68 22.39", "Si 0.03 8.68 22.41", "Ni 1.43 1.89 22.51", "Ni 4.10 4.44 22.63", "Si 5.34 11.42 22.69", "Si 2.70 11.38 22.69"]}, "notes_on_the_results": {"doubts": ["Few or none of the search's random starts led straight to this form, so a lower one may well exist."]}, "run_times": ["search for the boundary's low forms, on the learned potential NEP89 (in LAMMPS) and the learned potential PET-MAD, 6 runs: 1,402 to 1,945 s each on 16 vCPUs (AMD EPYC).", "r²SCAN relaxation of the bulk, in our DFT code (3 atoms): 19 s on 16 vCPUs (AMD EPYC).", "r²SCAN relaxation of one form of the boundary, with single points of it and of the perfect crystal, in our DFT code, 4 runs (132 to 138 atoms): 189 to 295 s each on 32 vCPUs (AMD EPYC).", "r²SCAN single points of the bicrystal and the perfect crystal, in our DFT code, 3 runs (132 to 138 atoms): 358 to 621 s each on 32 vCPUs (AMD EPYC, Intel Xeon).", "search for the weakest cut, on the learned potential PET-MAD, 2 runs (132 to 264 atoms): 114 to 291 s each on 16 vCPUs (AMD EPYC, Intel Xeon).", "r²SCAN relaxation and single point of the cleaved cell, in our DFT code, 2 runs (132 atoms): 504 to 1,939 s each on 32 vCPUs (AMD EPYC, Intel Xeon).", "search for the weakest cut, by annealing on broken bonds and then on the learned potential PET-MAD, 2 runs (132 to 264 atoms): 350 to 784 s each on 16 vCPUs (AMD EPYC, Intel Xeon).", "r²SCAN relaxation and single point of the cleaved cell, in our DFT code, 3 runs (81 to 264 atoms): 30 to 110 s each on one H100.", "PBEsol relaxation of the bulk, in our DFT code (3 atoms): 17 s on 16 vCPUs (AMD EPYC).", "PBEsol single points of the bicrystal and the perfect crystal, in our DFT code (132 atoms): 169 s on 32 vCPUs (AMD EPYC).", "PBEsol single point of the cleaved cell, in our DFT code (264 atoms): 50 s on one H100.", "RPBE relaxation of the bulk, in our DFT code (3 atoms): 24 s on 16 vCPUs (AMD EPYC).", "RPBE single points of the bicrystal and the perfect crystal, in our DFT code (132 atoms): 225 s on 32 vCPUs (Intel Xeon).", "RPBE single point of the cleaved cell, in our DFT code (264 atoms): 47 s on one H100.", "search for the perfect crystal's weakest flat cut, on the learned potential PET-MAD (81 atoms): 33 s on 8 vCPUs (AMD EPYC)."]}